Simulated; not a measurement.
{"formula": "Fr2Ga2As2O", "space_group": "C2/m", "property": "Bader charges", "method": {"name": "r²SCAN+rVV10, with Bader's analysis of the density", "program": "our DFT code", "known_error": "In our tests on over 100 crystals, our DFT code's and VASP's mean charges of an element differed by 0.01 e in the median, and by about 0.3 e at most, in perchlorates, where our DFT code's match a calculation with all the electrons."}, "notes": ["A Bader charge is not an oxidation state: in a salt it's usually smaller, and in an alloy it also counts how the atoms share the space.", "Our own script averages the atoms' charges, and gives any maximum of the density on a bond between two like atoms of a non-metal or metalloid to those atoms.", "The values leave out spin–orbit coupling.", "The remaining notes are on the crystal's structure and ground state.", "Nearly all the compounds of Fr from which the hull is built are copies of like elements' compounds, so a missing competing phase is likelier than usual.", "The gap in r²SCAN+rVV10 is typically 20 to 30% too narrow, by our tests."], "values": {"mean_charges_e": {"Fr": 0.76, "Ga": 0.98, "As": -1.06, "O": -1.36}, "mean_basin_volumes_Å3": {"Fr": 38.4, "Ga": 14.8, "As": 32.7, "O": 16.7}}, "structure": {"cell": {"a": 12.348, "b": 4.112, "c": 8.678, "beta": 121.21}, "sites": [["Fr", "4i", 0.4325, 0, 0.6654], ["Ga", "4i", 0.167, 0, 0.0504], ["As", "4i", 0.207, 0, 0.7898], ["O", "2a", 0, 0, 0]], "relaxed_in": "r²SCAN+rVV10", "starting_structure": "a guess, made by putting other elements into another crystal's structure, with its cell estimated from like compounds, by learned potentials and a fit to DFT's volumes"}, "ground_state": {"method": "r²SCAN+rVV10", "program": "our DFT code", "energy_above_hull_meV_per_atom": 0, "magnetic_order": "none"}, "run_times": {"this_property": ["Our DFT code, r²SCAN+rVV10 single point with Bader charges (7 atoms, 200 k-points): 39 s on 4 vCPUs (Intel Xeon)."]}}